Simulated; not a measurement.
{"formula": "Ti4Bi2P", "space_group": "I4/mcm", "property": "orbital make-up of the electronic states", "method": {"name": "r²SCAN, with Löwdin's projections of the states", "program": "our DFT code", "known_error": "In our tests on 61 crystals, our DFT code and VASP agreed within 0.05 eV on a centre and 1 point on a share nine times in ten, but another choice of orbitals often changes a share by 10 to 60% of itself, and typically moves a centre by 0.1 eV, or by 0.3 for an early metal's d and 0.7 for a metal's p."}, "notes": ["Our DFT code projects the states on free atoms' orbitals, made orthogonal by Löwdin's method, and our own script averages over energy, so counts and shares are approximate.", "A shell's centre is the mean energy of the middle 80% of its filled states, over all its element's atoms, and its marks are the means around their 10% and 90% points. Its count includes its share of the bonds, so a formally empty shell has one too.", "Energies are from the Fermi level, and states are counted down to −17 eV. A shell may have gaps between its marks, so its centre is a mean and needn't be a level. Weight in a distant band can pull a mark far out, and the centre too.", "Densities of states are of both spins, and are converged to about 5%, except beside narrow peaks and in dips. Those at the Fermi level are averaged over about 0.1 eV, so beside a steep edge they take in its tail.", "The rest of the states lies in shells that aren't named, such as most elements' outer s, or in no orbital, as between the atoms. Most metals' empty p shells aren't projected on, so their neighbours' counts and shares take in part of that weight.", "These states are calculated without spin–orbit coupling, which would split Bi 6p."], "structure": {"cell": {"a": 10.45, "c": 4.88}, "sites": [["Ti", "16k", 0.0788, 0.1933, 0], ["Bi", "8h", 0.1414, 0.6414, 0], ["P", "4a", 0, 0, 0.25]], "relaxed_in": "r²SCAN", "starting_structure": "a guess, made by putting other elements into another crystal's structure, and relaxing or resizing it with learned potentials"}, "values": {"filled_shells": {"Ti 3d": {"electrons_per_atom": 3.1, "centre_eV": -1.52, "lower_mark_eV": -5.1, "upper_mark_eV": -0.2}, "Bi 6s": {"electrons_per_atom": 1.7, "centre_eV": -11.31, "lower_mark_eV": -12.0, "upper_mark_eV": -8.4}, "Bi 6p": {"electrons_per_atom": 3.7, "centre_eV": -3.0, "lower_mark_eV": -4.8, "upper_mark_eV": -1.1}, "P 3p": {"electrons_per_atom": 3.6, "centre_eV": -5.05, "lower_mark_eV": -8.4, "upper_mark_eV": -3.1}}, "states_at_the_fermi_level_per_eV_per_atom": 0.73, "mean_states_per_eV_per_atom_in_ranges_from_the_fermi_level": {"−1.5 to 0 eV": 0.89, "−0.3 to 0 eV": 0.9, "0 to 0.3 eV": 0.53, "0 to 1.5 eV": 0.67}, "shares_at_the_fermi_level_percent": {"Ti 3d": 82, "Bi 6p": 11, "the rest": 6}, "states_at_the_fermi_level_per_eV_per_atom_of_its_element": {"Ti 3d": 1.05, "Bi 6s": 0.009, "Bi 6p": 0.27, "P 3p": 0.022}}, "ground_state": {"method": "r²SCAN", "program": "our DFT code", "energy_above_hull_meV_per_atom": 1, "magnetic_order": "none"}, "notes_on_the_results": {"notes": ["Within 1.5 eV of the Fermi level the density of states, per eV and atom and averaged over about 0.1 eV, is highest (1.45) at −0.45 eV. It stays above half of that from −1.23 to +0.03 eV. Within 1.5 eV of the Fermi level it is lowest (0.26) at +0.50 eV."]}, "run_times": {"this_property": ["Our DFT code, r²SCAN single point with density of states (14 atoms, 8×8×8 k-mesh, 15×15×15 k-mesh for the density of states): 49 s on 16 vCPUs (AMD EPYC)."]}}